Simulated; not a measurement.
{"material": "P-1 HfZrO₄(101) [baddeleyite (-101)] on Pna2₁ MgGeN₂(100)", "family": "junctions of semiconductors and insulators", "design": {"substrate": "MgGeN2", "film": "HfZrO4", "fit": 1}, "method": "One abrupt interface between two stoichiometric slabs in vacuum, at 0 K, with the film strained to the substrate. Indices are on the axes of each space group's standard setting. Each crystal was relaxed beforehand in r²SCAN+rVV10 in VASP. The learned potential PET-MAD ranked its faces and endings, and with D3 chose the arrangement, and but for magnetic metals and some other magnets set the film's thinning and inner displacements and each slab's far face, which DFT holds as they are. r²SCAN+rVV10 in our DFT code (PAW, 480 eV, dipole correction) relaxed up to 6 Å on each side of the interface, and the same atoms of each slab alone, for up to three pairs of endings. The values are those of the pair with the highest work of separation less the cost of its two cuts, which is the potential's less what the bare slabs gain in DFT. Band edges are those of the unstrained bulk crystals in HSE06, plus any spin–orbit shift from r²SCAN in VASP, lined up by the atoms' potentials in each slab's middle, and followed to the interface along any field there.", "check_against_measurements": {"summary": "The valence offsets were compared with published measurements on 103 pairs, whatever face was measured, and the conduction offsets on 40, many of them derived from measured gaps. They were 0.91 and 0.93 eV off (root mean square). Half of the valence offsets were within 0.38 eV, but 19 missed by over 1 eV, and the worst by 3.9 eV. Sorted afterwards, those with a face that is said to be made neutral by a partly filled plane, or with a warning of a field, did no better than predicting no change, and those with a gap of over 6 eV were about 1.2 eV off. The work and the dipole are unchecked. About a fifth of the library was added after this comparison: most of its magnets, ordered alloys and semimetals, every crystal of over 24 atoms, and those with Pr, Nd or a noble gas.", "properties": {"valence offset": {"bar": "missed, with a mean error in a change of 0.92 eV, against a bar of 0.35 and 1.76 for predicting no change", "least_change_taken_as_resolved": "0.95 eV"}, "conduction offset": {"bar": "missed, with a mean error in a change of 0.70 eV, against a bar of 0.35 and 1.42 for predicting no change", "least_change_taken_as_resolved": "0.95 eV"}}}, "warnings": ["Under this face, HfZrO₄'s ordered cell has planes with unlike shares of Hf and Zr, where a random alloy's are alike. So its bare levels and the values belong to this ordering and ending, and needn't be the alloy's.", "HfZrO₄ is a small ordered cell, which stands for a crystal whose mixed atoms are usually disordered. Its gap and band edges may differ from a random one's by a few tenths of an eV.", "Nothing tests how far the two crystals would react in time, or whether this interface could be grown. Other faces, endings or oxygen contents can give very different values."], "caution": "Some of these results are doubtful; see the notes after them.", "substrate": {"formula": "MgGeN2", "space_group": "Pna2_1", "lattice_lengths_A": [5.491, 6.593, 5.162], "face": "(100)", "cells_in_the_ending": 1, "outer_planes_before_relaxing": "MgGeN₂, MgGeN₂ at 1.0 Å, MgGeN₂ at 2.9 Å", "on_the_relaxed_bare_face": "each element's outermost atom lies at a depth of 0.0 Å for N, 0.1 Å for Mg and 0.5 Å for Ge", "hse06_gap_eV": 4.17, "r2scan_rvv10_gap_without_spin_orbit_coupling_eV": 3.33, "spin_orbit_coupling_included": true, "bare_ionisation_energy_eV": 6.41, "bare_electron_affinity_eV": 2.24}, "film": {"formula": "HfZrO4", "space_group": "P-1", "lattice_lengths_A": [5.118, 5.194, 5.295], "face": "(101)", "cells_in_the_ending": 1, "outer_planes_before_relaxing": "O, HfO at 0.7 Å, HfO at 1.1 Å, O₂ at 1.9 Å (the cut goes through a plane of O₂, and leaves it partly filled, with O)", "on_the_relaxed_bare_face": "each element's outermost atom lies at a depth of 0.0 Å for O, 0.9 Å for Hf and 2.6 Å for Zr", "note": "The lattice lengths are the unstrained crystal's, and the bare levels the strained film's.", "hse06_gap_eV": 5.37, "r2scan_rvv10_gap_without_spin_orbit_coupling_eV": 4.29, "spin_orbit_coupling_included": true, "bare_ionisation_energy_eV": 7.59, "bare_electron_affinity_eV": 2.22}, "fit": "1 cell of HfZrO₄(101) on 1 of MgGeN₂(100), with [010] along [001], in 34.0 Å² and 116 atoms; the film is strained by −0.6% and −2.1% in the plane and +1.6% along its normal", "values": {"valence_offset_eV": -0.8, "conduction_offset_eV": 0.4, "work_of_separation_J_per_m2": 2.25, "shortest_distance_across_A": 1.82, "interface_dipole_eV": 0.38, "alignment": "straddling (type I), with the lower conduction edge in MgGeN₂ and the higher valence edge in MgGeN₂"}, "standard_errors": {}, "definitions": {"valence_offset_eV": "The film's valence edge less the substrate's.", "conduction_offset_eV": "The film's conduction edge less the substrate's.", "work_of_separation_J_per_m2": "The energy to part the interface into two relaxed slabs, with the film still strained.", "shortest_distance_across_A": "The shortest distance between an atom of the substrate and one of the film.", "interface_dipole_eV": "How far joining raises the film's levels against the substrate's, from where a common vacuum level puts them."}, "search": ["the learned potential PET-MAD, with D3's dispersion, relaxed 64 placings of 2 pairs of endings, and has a work of separation of 2.27 J/m² for this one", "MgGeN₂ ends, before relaxing and in one cell of its face, in MgGeN₂, MgGeN₂ at 1.0 Å, MgGeN₂ at 2.9 Å", "HfZrO₄ ends, before relaxing and in one cell of its face, in O, HfO at 0.7 Å, HfO at 1.1 Å, O₂ at 1.9 Å (the cut goes through a plane of O₂, and leaves it partly filled, with O)", "HfZrO₄'s indices are on its ordered cell's axes, and its (101) is the (-101) face of its parent baddeleyite"], "other_endings": ["in the same DFT with HfZrO₄ ending in O, ZrO at 0.7 Å, ZrO at 1.1 Å, O₂ at 1.9 Å (the cut goes through a plane of O₂, and leaves it partly filled, with O), which ranks 0.16 J/m² behind: valence offset −0.88 eV, conduction offset +0.32 eV, dipole +0.18 eV and work of separation 2.10 J/m², with a bare ionisation energy of 7.47 eV for HfZrO₄ and O–Ge nearest across (its joined cell's furthest atom, of O, moved 0.53 Å)"], "bonding": "shortest distance across 1.82 Å (O–Ge, the film's atom first); contacts within 1.17 times their covalent radii and 0.7 Å of both atoms' shortest: O–Ge 2.9 per nm² at 1.82 Å, Hf–N 5.9 per nm² at 2.07–2.31 Å", "structure": {"cell_A": [[5.162, 0.0, 0.0], [0.0, 6.593, 0.0], [0.0, 0.0, 51.84]], "symbols": "N Mg Ge N N Ge Mg N N Mg Ge N N Ge Mg N N Mg Ge N N Ge Mg N N Mg Ge N N Ge Mg N N Mg Ge N N Ge Mg N N Mg Ge N N Ge Mg N N Mg Ge N N Ge Mg N O Zr O O Zr O O Hf O O Hf O O Zr O O Zr O O Hf O O Hf O O Zr O O Zr O O Hf O O Hf O O Zr O O Zr O O Hf O O Hf O O Zr O O Zr O O Hf O O Hf O", "substrate_atoms": 56, "positions_from_the_learned_potential_A": [[0.49, 5.69, 6.52], [2.48, 5.78, 6.62], [2.42, 2.52, 7.04], [0.69, 2.59, 6.82], [3.29, 4.04, 7.38], [0.02, 4.23, 7.41], [5.16, 0.78, 7.46], [3.08, 0.94, 7.61], [0.47, 4.23, 9.27], [2.58, 4.14, 9.4], [2.53, 0.81, 9.45], [0.69, 0.7, 9.48], [3.28, 5.89, 10.16], [5.14, 5.75, 10.22], [5.16, 2.48, 10.27], [3.06, 2.35, 10.36], [0.49, 5.65, 12.01], [2.58, 5.78, 12.09], [2.54, 2.47, 12.16], [0.68, 2.59, 12.23], [3.26, 4.0, 12.89], [5.12, 4.13, 12.97], [5.16, 0.81, 13.03], [3.07, 0.95, 13.11], [0.49, 4.24, 14.76], [2.58, 4.11, 14.84], [2.54, 0.83, 14.9], [0.68, 0.71, 14.98], [3.26, 5.89, 15.64], [5.12, 5.76, 15.71], [5.16, 2.48, 15.77], [3.07, 2.35, 15.86], [0.49, 5.65, 17.5], [2.58, 5.78, 17.58], [2.54, 2.47, 17.65], [0.68, 2.59, 17.72], [3.26, 4.0, 18.38], [5.12, 4.13, 18.46], [5.16, 0.81, 18.52], [3.07, 0.95, 18.6], [0.49, 4.26, 20.23], [2.58, 4.09, 20.32], [2.55, 0.83, 20.41], [0.69, 0.72, 20.45], [3.25, 5.86, 21.12], [5.11, 5.78, 21.17], [0.03, 2.5, 21.26], [3.1, 2.35, 21.37], [0.46, 5.68, 22.93], [2.57, 5.62, 23.11], [2.61, 2.38, 23.18], [0.76, 2.61, 23.21], [3.42, 3.87, 24.1], [0.11, 4.17, 23.95], [5.1, 0.86, 23.98], [2.99, 0.77, 24.02], [4.78, 1.13, 45.32], [5.03, 5.96, 44.37], [3.97, 4.06, 44.38], [1.29, 4.37, 44.16], [0.15, 2.56, 43.97], [1.04, 0.64, 43.35], [3.56, 6.2, 43.08], [2.79, 4.25, 42.65], [3.88, 2.31, 42.45], [1.37, 2.77, 42.08], [2.41, 0.86, 41.89], [1.73, 5.53, 41.38], [4.3, 4.45, 41.14], [4.97, 2.59, 40.49], [3.94, 0.63, 40.34], [1.3, 1.08, 40.07], [0.25, 5.72, 39.96], [0.9, 3.83, 39.3], [3.47, 2.76, 39.09], [2.82, 0.85, 38.48], [3.85, 5.5, 38.34], [1.36, 5.97, 38.05], [2.39, 4.03, 37.91], [1.74, 2.12, 37.3], [4.31, 1.04, 37.09], [4.96, 5.73, 36.45], [3.91, 3.79, 36.32], [1.29, 4.25, 36.04], [0.24, 2.31, 35.9], [0.89, 0.4, 35.27], [3.46, 5.92, 35.06], [2.81, 4.01, 34.45], [3.84, 2.07, 34.31], [1.35, 2.54, 34.02], [2.38, 0.6, 33.88], [1.73, 5.28, 33.27], [4.3, 4.2, 33.06], [4.95, 2.3, 32.42], [3.9, 0.36, 32.29], [1.28, 0.82, 32.01], [0.23, 5.48, 31.87], [0.88, 3.57, 31.24], [3.45, 2.49, 31.03], [2.78, 0.59, 30.42], [3.83, 5.26, 30.27], [1.31, 5.71, 29.98], [2.37, 3.77, 29.84], [1.65, 1.87, 29.29], [4.14, 0.75, 28.87], [4.94, 5.47, 28.37], [3.87, 3.62, 28.25], [1.29, 4.01, 27.97], [0.21, 2.1, 27.83], [0.95, 0.15, 27.29], [3.63, 5.58, 26.63], [2.68, 3.77, 26.29], [3.86, 2.0, 26.33], [1.31, 2.24, 26.03], [2.53, 0.56, 26.03], [1.13, 4.83, 25.3]], "relaxed_positions_A": [[0.49, 5.69, 6.52], [2.48, 5.78, 6.62], [2.42, 2.52, 7.04], [0.69, 2.59, 6.82], [3.29, 4.04, 7.38], [0.02, 4.23, 7.41], [5.16, 0.78, 7.46], [3.08, 0.94, 7.61], [0.47, 4.23, 9.27], [2.58, 4.14, 9.4], [2.53, 0.81, 9.45], [0.69, 0.7, 9.48], [3.28, 5.89, 10.16], [5.14, 5.75, 10.22], [5.16, 2.48, 10.27], [3.06, 2.35, 10.36], [0.49, 5.65, 12.01], [2.58, 5.78, 12.09], [2.54, 2.47, 12.16], [0.68, 2.59, 12.23], [3.26, 4.0, 12.89], [5.12, 4.13, 12.97], [5.16, 0.81, 13.03], [3.07, 0.95, 13.11], [0.49, 4.24, 14.76], [2.58, 4.11, 14.84], [2.54, 0.83, 14.9], [0.68, 0.71, 14.98], [3.26, 5.89, 15.64], [5.12, 5.76, 15.71], [5.16, 2.48, 15.77], [3.07, 2.35, 15.86], [0.49, 5.65, 17.5], [2.58, 5.78, 17.58], [2.54, 2.47, 17.65], [0.68, 2.59, 17.72], [3.26, 4.0, 18.38], [5.12, 4.13, 18.46], [5.16, 0.81, 18.52], [3.07, 0.95, 18.6], [0.49, 4.25, 20.24], [2.58, 4.1, 20.32], [2.54, 0.83, 20.41], [0.68, 0.73, 20.46], [3.25, 5.87, 21.12], [5.11, 5.78, 21.17], [0.03, 2.5, 21.26], [3.1, 2.36, 21.38], [0.46, 5.68, 22.93], [2.57, 5.62, 23.11], [2.61, 2.38, 23.19], [0.76, 2.62, 23.21], [3.41, 3.87, 24.11], [0.11, 4.17, 23.96], [5.1, 0.86, 23.98], [2.98, 0.77, 24.03], [4.77, 1.13, 45.33], [5.01, 5.96, 44.38], [3.95, 4.05, 44.4], [1.28, 4.37, 44.18], [0.13, 2.56, 43.98], [1.03, 0.64, 43.36], [3.54, 6.2, 43.09], [2.77, 4.25, 42.66], [3.87, 2.31, 42.46], [1.36, 2.76, 42.1], [2.39, 0.86, 41.9], [1.71, 5.53, 41.4], [4.28, 4.45, 41.16], [4.96, 2.58, 40.51], [3.92, 0.63, 40.36], [1.29, 1.08, 40.08], [0.24, 5.72, 39.97], [0.89, 3.83, 39.31], [3.46, 2.76, 39.1], [2.81, 0.84, 38.5], [3.84, 5.5, 38.35], [1.35, 5.97, 38.07], [2.37, 4.03, 37.92], [1.73, 2.11, 37.31], [4.3, 1.04, 37.1], [4.94, 5.73, 36.47], [3.9, 3.78, 36.33], [1.28, 4.25, 36.06], [0.23, 2.31, 35.92], [0.88, 0.4, 35.28], [3.45, 5.92, 35.07], [2.8, 4.01, 34.47], [3.83, 2.07, 34.32], [1.33, 2.54, 34.04], [2.36, 0.6, 33.89], [1.71, 5.28, 33.28], [4.28, 4.2, 33.07], [4.93, 2.3, 32.44], [3.88, 0.35, 32.3], [1.27, 0.82, 32.03], [0.22, 5.47, 31.89], [0.86, 3.56, 31.25], [3.43, 2.49, 31.04], [2.77, 0.59, 30.43], [3.82, 5.26, 30.29], [1.3, 5.71, 29.99], [2.35, 3.77, 29.85], [1.63, 1.86, 29.31], [4.12, 0.75, 28.88], [4.93, 5.47, 28.38], [3.85, 3.61, 28.27], [1.27, 4.0, 27.99], [0.19, 2.09, 27.84], [0.94, 0.15, 27.31], [3.62, 5.58, 26.65], [2.67, 3.77, 26.3], [3.84, 1.99, 26.34], [1.3, 2.23, 26.03], [2.52, 0.55, 26.04], [1.12, 4.83, 25.32]], "largest_force_eV_per_A": 0.05}, "notes_on_the_results": {"warnings": ["HfZrO₄'s bare levels, and so the dipole, are those of its partly filled plane, and may be far from a real surface's. So may the line-up, where the crystals hardly bond.", "The crystals have begun to react or mix, and the values include that. These atoms have lost at least half of their shortest bonds to their own crystal, and are bonded to the other: 1 O of HfZrO₄ (from Hf to Ge)."]}, "run_times": ["structure search with the learned potential PET-MAD and D3 (116 atoms): 417 s on 16 vCPUs (AMD EPYC).", "r²SCAN+rVV10 potentials and edges of a bulk crystal in our DFT code, 2 runs (12 to 16 atoms): 6 to 9 s each on 16 vCPUs (AMD EPYC).", "HSE06 band edges of a bulk crystal in our DFT code, 2 runs (12 to 16 atoms): 9 to 14 s each on 16 vCPUs (AMD EPYC).", "r²SCAN+rVV10 relaxation of a slab in our DFT code, 5 runs (56 to 116 atoms): 66 to 520 s each on 16 vCPUs (Intel Xeon).", "r²SCAN+rVV10 single point of a slab in our DFT code, 5 runs (56 to 116 atoms): 25 to 185 s each on 16 vCPUs (AMD EPYC, Intel Xeon)."]}